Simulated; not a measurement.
{"formula": "Cm5Tc2O12", "space_group": "C2/m", "property": "magnetic ground state among collinear orders", "method": {"name": "r²SCAN", "program": "dft", "known_error": "On compounds of Ce, Yb and the actinides in our tests, it told rightly whether a magnet has a net moment or is an antiferromagnet in 29 of 41, and gave moments to 30 of 43 that have no magnetic order."}, "notes": ["The moments are spins alone, and a site's is that within a sphere whose radius is about 0.4 of its atom's shortest bond. That holds only a third to three quarters of a 4d or 5d ion's spin.", "A label such as Cm1 counts that element's sites, in the structure's order.", "The values with spin–orbit coupling rest on a further run, with no atom moved and the spins started along c. All the others leave it out.", "Nearly all the compounds of Cm from which the hull is built are copies of like elements' compounds, so a missing competing phase is likelier than usual.", "The fillings of the 5f orbitals in these states weren't compared, so some of the difference between them may not be a coupling of the spins.", "The ground state's band edges weren't searched for again with spin–orbit coupling, so its gap with that may be too wide. The ground state's two gaps alone don't show whether spin–orbit coupling has inverted the bands.", "With spin–orbit coupling a gap in r²SCAN is usually too narrow, unless the bands are inverted, so it needn't be nearer the real one than the gap without."], "caution": "Some of these results are doubtful; see the notes after them.", "structure": {"cell": {"a": 12.713, "b": 5.771, "c": 7.663, "beta": 107.74}, "sites": [["Cm", "2a", 0, 0, 0], ["Cm", "4i", 0.3066, 0, 0.1444], ["Cm", "4i", 0.3119, 0, 0.6685], ["Tc", "4h", 0, 0.222, 0.5], ["O", "4i", 0.0004, 0, 0.6961], ["O", "4i", 0.4992, 0, 0.3303], ["O", "8j", 0.155, 0.2518, 0.0765], ["O", "8j", 0.1606, 0.2495, 0.58]], "relaxed_in": "r²SCAN", "starting_structure": "a guess, made by putting other elements into another crystal's structure, with its cell estimated from like compounds, by learned potentials and a fit to DFT's volumes"}, "values": {"magnetic_order": "antiferromagnetic", "kind_of_order_is_decided_in_this_method": true, "net_moment_μB_per_formula_unit": 0.0, "site_moments_μB": {"Cm1": [6.36, -6.36], "Cm2": [6.36, -6.36], "Cm3": [6.34, -6.34], "Tc": [0.95, -0.95], "O4": [0.08, -0.08]}, "with_spin_orbit": {"sizes_of_spin_moments_μB": {"Cm": 6.16, "Tc": 0.96}}, "without_it_on_the_same_k_points": {"sizes_of_spin_moments_μB": {"Cm": 6.35, "Tc": 0.95}}, "list_of_orders": [{"order": "the ground state's order (spins opposed in all of the Tc–Tc pairs at 2.57 Å, none at 3.24 Å, all of the Cm3–Tc pairs at 3.45 Å, all of the Cm2–Tc pairs at 3.47 Å, all of the Cm1–Cm2 pairs at 3.71 Å, half of the Cm3–Tc pairs at 3.98 Å, half of the Cm1–Tc pairs at 4.04 Å, half of the Cm1–Cm3 pairs at 4.11 Å and none of the Cm2–Cm3 pairs at 4.63 Å)", "energy_meV_per_magnetic_atom": -47}, {"order": "spins opposed in all of the Tc–Tc pairs at 2.57 Å, none at 3.24 Å, all of the Cm3–Tc pairs at 3.45 Å, all of the Cm2–Tc pairs at 3.47 Å, none of the Cm1–Cm2 pairs at 3.71 Å, half of the Cm3–Tc pairs at 3.98 Å, half of the Cm1–Tc pairs at 4.04 Å, half of the Cm1–Cm3 pairs at 4.11 Å and none of the Cm2–Cm3 pairs at 4.63 Å", "energy_meV_per_magnetic_atom": -44}, {"order": "spins opposed in all of the Tc–Tc pairs at 2.57 Å, none at 3.24 Å, none of the Cm3–Tc pairs at 3.45 Å, all of the Cm2–Tc pairs at 3.47 Å, all of the Cm1–Cm2 pairs at 3.71 Å, half of the Cm3–Tc pairs at 3.98 Å, half of the Cm1–Tc pairs at 4.04 Å, half of the Cm1–Cm3 pairs at 4.11 Å and all of the Cm2–Cm3 pairs at 4.63 Å", "energy_meV_per_magnetic_atom": -36}, {"order": "Cm opposed to Tc (spins opposed in none of the Tc–Tc pairs at 2.57 Å, none at 3.24 Å, all of the Cm3–Tc pairs at 3.45 Å, all of the Cm2–Tc pairs at 3.47 Å, none of the Cm1–Cm2 pairs at 3.71 Å, all of the Cm3–Tc pairs at 3.98 Å, all of the Cm1–Tc pairs at 4.04 Å, none of the Cm1–Cm3 pairs at 4.11 Å and none of the Cm2–Cm3 pairs at 4.63 Å) (0.8 μB on Tc)", "energy_meV_per_magnetic_atom": -18.8}, {"order": "parallel spins", "energy_meV_per_magnetic_atom": 0}]}, "ground_state": {"method": "r²SCAN", "program": "dft", "energy_above_hull_meV_per_atom": 0}, "notes_on_the_results": {"notes": ["By their coarse meshes of k-points, the list's energies can be several meV off.", "Spins are opposed in all of the Tc–Tc pairs at 2.56 Å and in none at 3.21 Å. The pairs that O bridges at over 140° are Cm–O–Cm at 4.62 Å (146°), all parallel.", "This is the lowest state found from 51 collinear starts. The list's distances and energies, per Cm or Tc atom, are from rougher runs with fewer k-points, on the structure relaxed from parallel spins. With the two compared states relaxed and with the full k-points, this state lies 50 meV per Cm or Tc atom below parallel spins. The list leaves out further states, from −36 up.", "Without a U, the gap in r²SCAN of a compound with moments on an open d shell can be several times too narrow."]}}